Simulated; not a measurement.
{"formula": "Zr5GaSb2", "space_group": "I4/mcm", "property": "plasma frequency and Fermi velocity", "method": {"name": "r²SCAN", "program": "The DFT code and BoltzTraP2 26.3.1", "known_error": "In our tests on 28 metals, its plasma frequencies missed the measured ones by 13% in the median and were mostly too high, most of all in the magnets Fe and FeSn, at 1.7 and 2.6 times the measured."}, "notes": ["BoltzTraP2 interpolated the bands from 1170 irreducible k-points. The sums over the Fermi surface are at 300 K, without spin–orbit coupling. The plasma frequency is Drude's, unscreened. All electrons are taken to have one mean free path λ, which isn't calculated. Correlations that make electrons heavier are left out."], "values": {"plasma_frequency_eV": 2.8, "rms_fermi_velocity_1e5_m_per_s": 3.56, "resistivity_times_mean_free_path_1e-16_ohm_m2": 24.2, "lowest_plasma_frequency_eV": 1.99, "highest_plasma_frequency_eV": 3.94, "resistivity_times_mean_free_path_along_best_axis_1e-16_ohm_m2": 13.5, "resistivity_times_mean_free_path_along_worst_axis_1e-16_ohm_m2": 40.0}, "structure": {"cell": {"a": 11.115, "c": 5.538}, "sites": [["Zr", "4b", 0, 0.5, 0.25], ["Zr", "16k", 0.0759, 0.213, 0], ["Ga", "4a", 0, 0, 0.25], ["Sb", "8h", 0.1635, 0.6635, 0]], "relaxed_in": "r²SCAN", "starting_structure": "a guess, made by putting other elements into a known structure and scaling its cell"}, "ground_state": {"method": "r²SCAN", "program": "dft", "energy_above_hull_meV_per_atom": 0, "magnetic_order": "none"}, "notes_on_the_results": {"notes": ["The plasma frequency is 1.99 eV in the ab plane and 3.94 along c, with a root mean square of 2.80. On their own k-mesh, these sums have 0.50 states per eV and atom at the Fermi level.", "The resistivity times λ is 40.0 × 10⁻¹⁶ Ω m² in the ab plane and 13.5 along c, with a harmonic mean of 24.2."]}, "run_times": {"this_property": ["r²SCAN single point with band energies, 9 runs (16 atoms, 160 k-points): from 7 s (bands at 42 k-points) to 3.4 min (bands at 1,170 k-points) on 16 vCPUs, summing to 7.7 min.", "BoltzTraP2, band interpolation and Boltzmann transport, 5 runs (16 atoms, 10 bands): from 5 s (42 irreducible k-points) to 19 s (1,170 irreducible k-points) on 4 vCPUs (AMD EPYC), summing to 40 s.", "Together these used 2.1 vCPU-hours."]}}